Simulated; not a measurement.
{"property": "local vibrational modes of a defect", "host": "diamond", "formula": "C", "defect": "O on a site of C paired with S on a site of C", "symbol": "O_C–S_C", "charge": "+1", "space_group_of_the_host": "Fd-3m", "series": ["Local modes of O on a site of C paired with another defect, in diamond", "Local modes of O_C–S_C in diamond, by charge", "Local modes of O_C–S_C(+1) across hosts"], "method": "Every value is calculated by DFT, and not measured, in the plane-wave PAW program VASP 6.6.1, and is in the meta-GGA r²SCAN unless it's under another method's name. The cell has 96 sites, on the lattice of r²SCAN in our DFT code, with one mean-value k-point, a cutoff of 500 eV and the PAW files C_GW_new, O_GW_new and S_GW. Its charge has a uniform background, and its forces no correction for that. Each run began with a rough one in PBEsol, from neutral atoms, whose mismatch in charge can set off a BRMIX warning there. The form and spin that it starts from were the lowest at this charge in HSE06, in a search of many sites, shapes and spins in our DFT code, on an earlier build, in which this charge is stable for some Fermi levels. That leaves out states whose carrier spreads into the host's bands. Such a search misses a lower form in about 4% of cases. r²SCAN relaxed that start, and moved each light atom (O#1 and S#2) by ±0.02 Å along three axes. The other force constants began as the perfect supercell's in r²SCAN, with guessed springs for new bonds. Those that a local mode needs were then calculated, by further moves along it, until at least 95% of it lay along calculated moves. That analysis is by our own code. To compare methods, the screened hybrid HSE06 and the GGAs PBEsol and RPBE were each set to relax the defect in that cell, and to move one light atom there along its stiffest axis. All keep that one lattice. Each method's own would change its values. There is no dispersion term, spin–orbit coupling, temperature or zero-point expansion of the lattice.", "lab_check": "For modes of heavier atoms, r²SCAN passed a check against 45 measured lines in semiconductors, with none in an oxide. It found no mode for one. Its harmonic values of the rest were 2.0% off on average and 9% at worst, and its changes between defects in one host were 8% off, with the right sign in 269 of the 270 that were over 3%. HSE06 was about 2% off, and PBEsol and RPBE 3 to 4% too low. Over both H and heavier atoms, 45 isotope shifts were 4.6% off. Most of the measured lines were read in abstracts, reviews and tables, and no mode in a gap of the host's bands was among them.", "known_error": "In 95 defects in oxides, nitrides and other crystals with wide gaps, a cell of about twice this size changed local modes by 0.5% on average and 2.6% at most, but for one that relaxed otherwise. A 2×2×2 k-mesh changed those of about 120 defects by 0.2% on average and 3% at most. Harder PAW files at 950 eV changed 115 defects' modes by 0.5% on average and 7% at most. Moving every atom changed three defects' by at most 0.2%. A mode near a band's edge can count as local in one cell and not in another, and one can be missed if it's weakly localised, above all in a gap, or if it lies mostly on a displaced neighbour. Under 1,000 cm⁻¹ HSE06's values, which come from its forces, are now and then rough. ", "definitions": "A local mode here lies outside the perfect crystal's phonon bands (over 1% above their top, or in a gap and 2.5% clear of them), and has at least 30% of its kinetic energy on the light atoms and their neighbours. The defect's other atoms may have modes of their own, which are given apart, and only where they were calculated and lie over 2% above the bands. The point group is that of the atoms within about 3 Å of the defect, to 0.05 Å. Modes that it makes degenerate are given as one, at their mean, since the cell's shape and its k-points can split them, and can lower the point group too. Wavenumbers are harmonic unless they're called anharmonic, and are for each element's commonest isotope. Whether a mode shows in infrared absorption or Raman scattering isn't calculated. A light atom's force constants and own wavenumbers are with every other atom held, along its three principal axes, and aren't lines of a spectrum. Its quartiles are those of the wavenumbers among which its kinetic energy along that axis is shared once all atoms move. Inside the host's bands these are rough, since they rest mostly on the perfect crystal's force constants, and are no sharp lines. A small v is a vacancy.", "structure_in_r²SCAN": {"shape": "One O lies 0.61 Å from a 4-fold site of C, with 2 C at 1.38 to 1.40 Å. One S lies on a 4-fold site of C, with 3 C at 1.67 to 1.71 Å and 1 O at 2.12 Å. Those two atoms are 2.12 Å apart.", "point_group": "Cs", "atoms_Å": {"O#1": "0.000 0.000 0.000", "S#2": "1.088 -1.043 1.487", "C#3": "-0.713 -1.071 -0.511", "C#4": "1.089 0.726 -0.497", "C#5": "2.098 -0.124 2.456", "C#6": "0.145 -2.061 2.439", "C#7": "2.056 -2.042 0.487", "C#8": "-0.821 0.850 1.620"}, "largest_force_left_eV/Å": 0.007}, "electrons_in_r²SCAN": {"net_spin_μB": 1, "moments_in_the_atoms'_spheres_μB": {"O#1": 0.08, "C#8": 0.5}, "least_gap_within_one_spin_at_the_k_point_eV": 2.94, "energies_of_other_net_spins_above_it_unrelaxed_eV": {"3 μB": 3.9}}, "top_of_the_host's_phonon_bands_in_r²SCAN": "1349 cm⁻¹, from the force constants of a perfect cell of 216 sites.", "local_modes": "In r²SCAN none was found about O#1 and S#2, whose motion is shared among the host's own modes, or only weakly localised.", "light_atoms_in_r²SCAN": [{"atom": "O#1", "neighbours_Å": {"C#3": 1.385, "C#4": 1.4}, "angle_between_them_°": 132, "principal_axes": [{"axis": "-0.72 -0.69 -0.12", "force_constant_eV/Å²": 50.9, "own_wavenumber_cm⁻¹": 931, "quartiles_cm⁻¹": [530, 910, 1190]}, {"axis": "-0.06 -0.11 0.99", "force_constant_eV/Å²": 31.9, "own_wavenumber_cm⁻¹": 736, "quartiles_cm⁻¹": [490, 710, 860]}, {"axis": "-0.69 0.72 0.04", "force_constant_eV/Å²": 17.9, "own_wavenumber_cm⁻¹": 552, "quartiles_cm⁻¹": [360, 460, 650]}]}, {"atom": "S#2", "neighbours_Å": {"C#5": 1.674, "C#6": 1.683, "C#7": 1.714}, "principal_axes": [{"axis": "-0.43 -0.45 -0.79", "force_constant_eV/Å²": 48.1, "own_wavenumber_cm⁻¹": 640, "quartiles_cm⁻¹": [340, 460, 750]}, {"axis": "0.61 0.50 -0.61", "force_constant_eV/Å²": 45.9, "own_wavenumber_cm⁻¹": 625, "quartiles_cm⁻¹": [340, 440, 700]}, {"axis": "0.67 -0.74 0.06", "force_constant_eV/Å²": 31.2, "own_wavenumber_cm⁻¹": 515, "quartiles_cm⁻¹": [340, 360, 610]}]}], "own_wavenumber_of_O#1_along_its_stiffest_axis": {"by_method_cm⁻¹": {"r²SCAN": 931, "HSE06": 967, "PBEsol": 924, "RPBE": 911}, "methods'_range_as_%_of_their_mean": 6.0}, "bonds_by_method_Å": {"mean from O#1 to C#3 and C#4": {"r²SCAN": 1.392, "HSE06": 1.386, "PBEsol": 1.396, "RPBE": 1.402}, "mean from S#2 to C#5, C#6 and C#7": {"r²SCAN": 1.69, "HSE06": 1.691, "PBEsol": 1.699, "RPBE": 1.697}}, "host_crystal": {"primitive_cell_Å": ["0.0000 1.7799 -1.7799", "-1.7799 -1.7799 0.0000", "0.0000 1.7799 1.7799"], "supercell_matrices": {"96 sites": [[2, 4, 4], [0, 4, 1], [-2, 0, 3]]}}, "run_times": ["r²SCAN relaxation, force constants and local modes, in VASP, in the small cell (96 atoms): 1,351 s on 16 vCPUs (AMD EPYC).", "HSE06 relaxation and displacements, in VASP, in the small cell (96 atoms): 1,124 s on 32 vCPUs (AMD EPYC).", "PBEsol relaxation and displacements, in VASP, in the small cell (96 atoms): 444 s on 16 vCPUs (Intel Xeon).", "RPBE relaxation and displacements, in VASP, in the small cell (96 atoms): 408 s on 16 vCPUs (AMD EPYC).", "r²SCAN single point at another spin, in VASP, in the small cell (96 atoms): 109 s on 16 vCPUs (AMD EPYC)."]}